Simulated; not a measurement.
{"film": "amorphous In–Ga–Zn oxide (In:Ga:Zn = 5:1:3)", "defect": "one Cl in place of an O", "series": "Cl atoms in place of O in amorphous In–Ga–Zn oxide (In:Ga:Zn = 5:1:3), from site to site", "method": "Plane-wave PAW DFT in our DFT code, at the one k-point (¼, ¼, ¼) and at the film's own fixed lattice. r²SCAN found the structures, with the middle of a smooth cutoff at 330 eV in the searches and then at 540 eV. HSE06, DD-PBE0 and HISS are single points at those structures, at 510 eV. DD-PBE0 has 1/ε∞ = 0.255 of exact exchange, by the film's calculated ε∞, and HISS is a double range-separated hybrid. An even number of electrons was relaxed without spin, and then tested for a lower magnetic state in r²SCAN, but not in the hybrids. \"HSE06, relaxed\" is no single point, but has each structure converged again in HSE06. At each charge DFT relaxed starting structures about the site. Where a first round of those gave a form of the wanted sort, with an even number of electrons, a learned potential proposed more. The lowest form of that sort was taken, which needn't be the lowest in the cell. Where hops were searched, it then settled, step by step, into any lower minimum that it reaches with its charge kept, either over less than 0.2 eV or, if that minimum is no hop away, by a way no higher than its lowest hop. The film wasn't annealed about it. At +1 it's the ion Cl⁻ at the chosen O's site, or within 2.5 Å of it. At −1, r²SCAN searched for a form that traps two further electrons on metals, of which one lies within 4.2 Å of that site or of the ion. Where there is none, or the level (+1/−1) lies over the conduction edge, it's a shallow donor as far as this search shows, and any such trap is at most metastable. Its starts had the ion at or beside its site, so that form and level are for an ion that has had no time to diffuse away. Parting into a neutral vacancy and a distant ion is often lower, and is estimated apart, where both were calculated. That adds the vacancy's formation energy to that of the added ion that is its cell's lowest in r²SCAN, with no interaction or barrier. Charge 0 wasn't searched, since all three traps of one electron that we tested gave it to the band in a larger cell. A hop moves the defect by over 1.5 Å, or changes which anions are bonded to each other. It keeps its charge all the way, and in r²SCAN has a barrier back of at least 0.15 eV. Ways on which the charge leaves for a band weren't aimed at, and don't count. A move of under 2.5 Å counts only if the ion both loses a metal and gains one. Changing places with an O was hardly searched. A hop may only cross the void that it's in, and leaving that can take several times as much, so the lowest doesn't show how mobile it is. Its hops were aimed at places between the film's atoms. Most leave its own site vacant, though an O may move in. Those by way of a second vacancy, which may be far lower, weren't searched. A hop's barrier is r²SCAN's highest saddle over the start, with no zero-point energy or correction for images. Where it has several, those within 0.1 eV of that one were tested too, and some lower ones, as where its prefactor is large. Its rate adds the waiting time over any of them that lengthens the wait by a quarter or more in some method. An untested one may still be the slowest. A rate is along that one way, and counts no time in any minimum but the start. A hop's end may fall further. A single hop may be undone, so these aren't the activation energies of diffusion. Climbing-image nudged elastic bands (NEBs) ran towards the likeliest neighbouring minima. A saddle was sought at each hump, and any that converged was relaxed down both sides, until saddles, or NEBs with no hump, joined the two ends, or a few rounds had run. The lowest hops found are given, with each sort of end in turn. Rates are from harmonic transition-state theory with quantum modes and no thermal expansion, times Skodje and Truhlar's tunnelling factor for a parabolic barrier. A prefactor is one saddle's rate divided by exp(−barrier/kT), so it includes the zero-point energy, which the barrier leaves out. Every method's rate has r²SCAN's prefactor, in which any other mode within 15 cm⁻¹ of zero counts as 15. The modes are the whole cell's, at the lower cutoff. Structures and charges are r²SCAN's. A way that was still unjoined after a few rounds of NEBs was dropped, unless those put it under every joined hop, in which case more were run. In, Ga and Zn count as bonded to O, F or N within 2.65, 2.35 and 2.5 Å, and to Cl within 0.35 more. Two anions are bonded within 2.1 Å, or 2.3 with Cl. A metal's count of O leaves out an added O₂. Its bond to O is broken or made if it passes that length by 0.15 Å on both sides.", "film's_making": "The film is modelled by 6 cubic, periodic and stoichiometric cells of 168 atoms, with no surface and no hydrogen of their own. A learned potential cooled each from a melt, at 10 K/ps from 1,900 to 700 K, at no pressure. 2 more of this film's cells were dropped for beginning to crystallise. r²SCAN relaxed the cells to zero pressure, though a cube keeps a shear stress of about 1 GPa, and aged them: it put a vacancy (neutral, and +2) or a proton at each O, or a hydride beside each metal atom, relaxed, undid that and relaxed again, and kept any form that was over 0.04 eV lower with no O–O or metal–metal bond. A wider search can still find lower ones. A sputtered or ALD film isn't made so, and its structure may differ.", "known_errors": "At 14 sites of seven such defects in two compositions, r²SCAN's search was repeated with about twice the starts and paths. Two, of F and Cl in an O's place, found lower starts and hadn't ended. Of the others' 14 lowest barriers, eight stayed within 0.05 eV, and six fell, by 3 to 23%, so a lower hop is often missed. Converged again in cells four times as large, in r²SCAN at the lower cutoff, 13 barriers moved by 0.06 eV (root mean square; 4% of their mean), and one of them by about 20%. Another, which moves 26 atoms, didn't converge there. At the same structures, 94 r²SCAN barriers, none of them O₂'s, differed in VASP by 0.05 eV (root mean square; 4% of their mean), and the oxide ion's by 9%. Against the RPA at the same structures, 131 barriers of F, Cl, N₂ and the oxide ion differed by 8% in r²SCAN, 4% in HSE06, 5% in DD-PBE0 and 14% in HISS (root mean squares, over their mean of 1.3 eV). These defects' prefactors weren't tested, and nor was the harmonic approximation.", "lab_check": "We know of no measured barrier or rate that is surely this defect's, so these values are unchecked.", "cell": {"atoms": "In40 Ga8 Zn24 O96", "side_Å": 12.97, "film's_density_g/cm³": 6.31}, "site": "cell 5, site 83 (InGaZn), an O that was chosen at random, apart from its cell's others", "charges": [{"charge": "+1", "start": {"it_is": "a chloride ion", "its_anions": [{"atom": "Cl", "its_metals_(and_how_many_O_each_has)": "Zn at 2.26 Å (3 O), Ga at 2.31 Å (3 O), In at 2.75 Å (5 O)", "Bader_charge_e": -0.66}]}, "search": "18 relaxations at neighbouring places, 20 NEBs and 21 saddles, some of which may be the same", "hops": [{"hop": "Cl moves to another place", "its_move_Å": 3.27, "its_metals": {"kept": "none", "lost": "InGaZn", "gained": "In2"}, "from_its_site_at_the_start_and_the_end_Å": [0.9, 2.5], "an_O_ends_within_1_Å_of_where_it_was": false, "saddles_on_the_way": 1, "film's_change": {"furthest_move": "Cl by 3.27 Å", "move_over_0.5_Å": "1 Cl, 11 O, 2 Zn, 2 In and 1 Ga", "bonds_broken": "4 In–O, 1 Ga–O and 6 Zn–O", "bonds_made": "2 In–O, 1 Ga–O and 3 Zn–O"}, "saddle": {"its_unstable_mode_moves_most": "O", "its_anions": [{"atom": "Cl", "its_metals_(and_how_many_O_each_has)": "Ga at 2.25 Å (3 O), Zn at 2.32 Å (3 O), In at 2.77 Å (5 O)", "Bader_charge_e": -0.67}], "moving_O's_metals": "Zn at 1.90 Å (4 O), Zn at 2.06 Å (5 O), In at 2.06 Å (5 O)", "atoms_within_3.5_Å_of_the_moving_O_xyz": "O 0.00 0.00 0.00; Zn 0.86 -1.69 0.16; Zn -1.79 -0.87 -0.53; In 1.36 1.10 1.10; O -0.54 -2.21 -1.37; Zn 0.67 1.91 -1.88; O 2.42 -0.62 1.53; O 1.01 2.83 -0.08; Zn -0.05 -1.21 -2.98; Cl 0.08 -0.91 3.10; O -0.22 0.69 -3.18; O -3.15 -0.26 0.89; O -2.98 0.21 -1.70", "imaginary_wavenumber_cm⁻¹": 48}, "end": {"it_is": "a chloride ion", "its_anions": [{"atom": "Cl", "its_metals_(and_how_many_O_each_has)": "In at 2.56 Å (5 O), In at 2.61 Å (5 O)", "Bader_charge_e": -0.68}]}, "end_over_the_start_eV": {"r²SCAN": -0.71, "HSE06": -0.69, "DD-PBE0": -0.69, "HISS": -0.78}, "barrier_eV": {"r²SCAN": 0.87, "HSE06": 0.9, "DD-PBE0": 0.91, "HISS": 0.96, "HSE06, relaxed": 0.97}, "barrier's_range_across_methods": {"eV": 0.09, "percent_of_their_mean": 10}, "zero-point_change_eV": -0.02, "rates": {"100 °C": {"prefactor_THz": 8.7, "log10_of_the_rate_per_second": {"r²SCAN": 1.1, "HSE06": 0.7, "DD-PBE0": 0.7, "HISS": 0.0, "HSE06, relaxed": -0.1}, "range_in_decades": 1.3}, "250 °C": {"prefactor_THz": 8.3, "log10_of_the_rate_per_second": {"r²SCAN": 4.5, "HSE06": 4.2, "DD-PBE0": 4.2, "HISS": 3.7, "HSE06, relaxed": 3.6}, "range_in_decades": 0.9}, "400 °C": {"prefactor_THz": 8.1, "log10_of_the_rate_per_second": {"r²SCAN": 6.4, "HSE06": 6.1, "DD-PBE0": 6.1, "HISS": 5.8, "HSE06, relaxed": 5.7}, "range_in_decades": 0.7}}, "notes": ["At the end, relaxing in HSE06 led to another structure, with a move of 0.6 Å, so that has no value.", "Much of the cell rearranges on the way, so its barrier and prefactor may depend strongly on the cell's size."]}], "barriers_of_the_other_hops_that_were_found,_in_r²SCAN_at_the_lower_cutoff_eV": [1.83], "notes": ["r²SCAN's search also met a minimum 1.24 eV under the start, with the defect 5.8 Å away and 14 of the atoms moved by over 0.5 Å. That may be a gain of the film's own."]}], "note_on_the_runs": "A run of rough relaxations has up to four, with the time of all and the steps of the longest.", "run_times": ["rough r²SCAN relaxations of a search, in our DFT code, 5 runs (168 atoms): 576 to 1,088 s each on 4 vCPUs (AMD EPYC, AMD EPYC 9755).", "rough r²SCAN bands, with their saddles and descents, in our DFT code, 20 runs (168 atoms): 348 to 4,335 s each on 4 vCPUs (AMD EPYC, AMD EPYC 9755, Intel Xeon).", "r²SCAN saddle search and single point, in our DFT code (168 atoms): 321 s on 8 vCPUs (AMD EPYC 9755).", "single points in HSE06, DD-PBE0, HISS, with the search for lower states, in our DFT code, 2 runs (168 atoms): 40 to 46 s each on one H100.", "HSE06 saddle search and single point, in our DFT code (168 atoms): 32 s on one H100.", "r²SCAN relaxation and single point, in our DFT code (168 atoms): 401 s on 8 vCPUs (Intel Xeon).", "HSE06 relaxation and single point, in our DFT code (168 atoms): 25 s on one H100.", "the whole cell's rough r²SCAN force constants, by finite differences, in our DFT code, 2 runs (168 atoms): 200 to 280 s each on one H100."]}